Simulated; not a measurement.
{"series": "Adsorption of Hhfac on wurtzite ZnO(10-10)", "what_changes": "how the surface is ended", "about": "These values are gathered from the members' own records, and the series may have further members that aren't given here. A pair of members is compared in the methods that have both. The methods disagree on it if two put it in opposite orders, each by more than any stated margin, and it's otherwise too close to tell if one is within that margin. Signs are counted likewise. A percentage is null where the mean size is within the margin. Agreement between methods doesn't show that they're right.", "quantities": [{"quantity": "adsorption energy, in eV", "methods_and_checks": ["Plane-wave PAW DFT, with one adsorbate in a periodic slab's cell. A learned potential proposed the poses, r²SCAN+rVV10 relaxed the best, and the other functionals took its lowest structure, which they relaxed again on metals and left as it was elsewhere, so another form may be lower in them. Each value is for the lowest structure found in which the adsorbate stays whole, counted from the clean slab and the free adsorbate, and is negative for binding. A member that reacted in every start, or in effect in its lowest structure, is missing. Reactions weren't searched for and no barrier was calculated, so a member with no remark on a lower product may be only metastable too. Members can also differ in their cell, as each one's coverage shows, and unlike surfaces in their slab's thickness and in how fully they're ended."], "members": [{"member": "bare wurtzite ZnO(10-10)", "note": "0.7 per nm²; C bonded to the surface's O at 1.48 Å, hydrogen-bonded; the search also met a lower product of a reaction, at -2.64 eV in r²SCAN+rVV10; its class is unchecked against measurements", "r²SCAN+rVV10": -2.02, "rev-vdW-DF2": -1.51, "RPBE-D3": -1.36, "HSE06-D3": -1.93, "ωB97M-V": -2.14}, {"member": "fluorinated wurtzite ZnO(10-10), with 11.9 F per nm²", "note": "0.7 per nm²; O bonded to the surface's Zn at 2.04 Å, with 1 Zn–O bond of the slab opened; counted from a metastable form of the clean slab; the search also met a lower product of a reaction, at -1.44 eV in r²SCAN+rVV10; its class is unchecked against measurements", "r²SCAN+rVV10": -1.01, "rev-vdW-DF2": -0.76, "RPBE-D3": -0.59, "HSE06-D3": -0.82, "ωB97M-V": -0.95}, {"member": "hydroxylated wurtzite ZnO(10-10), with 3.0 terminal OH, 3.0 bridging OH and 3.0 H₂O per nm²", "note": "0.7 per nm²; hydrogen-bonded; the search also met a lower product of a reaction, at -1.39 eV in r²SCAN+rVV10; its class is unchecked against measurements", "r²SCAN+rVV10": -0.77, "rev-vdW-DF2": -0.5, "RPBE-D3": -0.48, "HSE06-D3": -0.54, "ωB97M-V": -0.72}], "agreement": {"margin": 0.05, "all methods": {"on_each_member's_sign": {"agree": 3, "disagree": 0}, "on_each_pair's_order": {"agree": 3, "disagree": 0}}, "rev-vdW-DF2 against r²SCAN+rVV10": {"on_each_member's_sign": {"agree": 3, "disagree": 0}, "on_each_pair's_order": {"agree": 3, "disagree": 0}, "mean_difference": 0.343, "mean_absolute_difference_as_percent_of_the_mean_size": 27.1, "mean_absolute_difference_in_changes_between_members_as_percent_of_their_mean_size": 20.8}, "RPBE-D3 against r²SCAN+rVV10": {"on_each_member's_sign": {"agree": 3, "disagree": 0}, "on_each_pair's_order": {"agree": 3, "disagree": 0}, "mean_difference": 0.457, "mean_absolute_difference_as_percent_of_the_mean_size": 36.1, "mean_absolute_difference_in_changes_between_members_as_percent_of_their_mean_size": 29.6}, "HSE06-D3 against r²SCAN+rVV10": {"on_each_member's_sign": {"agree": 3, "disagree": 0}, "on_each_pair's_order": {"agree": 3, "disagree": 0}, "mean_difference": 0.17, "mean_absolute_difference_as_percent_of_the_mean_size": 13.4, "mean_absolute_difference_in_changes_between_members_as_percent_of_their_mean_size": 11.2}, "ωB97M-V against r²SCAN+rVV10": {"on_each_member's_sign": {"agree": 3, "disagree": 0}, "on_each_pair's_order": {"agree": 3, "disagree": 0}, "mean_difference": -0.00333, "mean_absolute_difference_as_percent_of_the_mean_size": 6.1, "mean_absolute_difference_in_changes_between_members_as_percent_of_their_mean_size": 14.4}}}]}